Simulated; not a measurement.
{"material": "Pnma IrGe(101) on P6₃mc BeO(10-10)", "family": "metals on semiconductors and insulators", "design": {"substrate": "BeO", "film": "IrGe", "fit": 1}, "method": "One abrupt interface between two stoichiometric slabs in vacuum, at 0 K, with the film strained to the substrate. Indices are on the axes of each space group's standard setting. Each crystal was relaxed beforehand in r²SCAN+rVV10 in VASP. The learned potential PET-MAD ranked its faces and endings, and with D3 chose the arrangement, and but for magnetic metals and some other magnets set the film's thinning and inner displacements and each slab's far face, which DFT holds as they are. r²SCAN+rVV10 in our DFT code (PAW, 480 eV, dipole correction) relaxed up to 6 Å on each side of the interface, and the same atoms of each slab alone, for up to three pairs of endings. The values are those of the pair with the highest work of separation less the cost of its two cuts, which is the potential's less what the bare slabs gain in DFT. Band edges are those of the unstrained bulk crystals in HSE06, plus any spin–orbit shift from r²SCAN in VASP, lined up by the atoms' potentials in each slab's middle, and followed to the interface along any field there.", "check_against_measurements": {"summary": "The barriers were compared with published measurements on 249 pairs, whatever face was measured and with a pair's two barriers related by its measured gap, and were 0.45 eV off for electrons and 0.53 for holes (root mean square), with the largest misses on wide gaps. Their differences between two substrates under one metal beat predicting none, though for electrons only narrowly without the gaps of over 5 eV, but those between two metals on one substrate didn't: they were 0.44 eV off against 0.38, though 70% of those measured at 0.2 eV or more had the right sign. The works were compared with those of 62 pairs, mostly from liquid drops on ceramics or glass and then raised by 28% (the median by which the solid metals' calculated surface energies exceed their liquids' measured surface tensions), and were 0.76 J/m² too high on average, most of all on nitrides, SiC and diamond, and their differences were worse than predicting none (1.04 against 0.54 J/m²). The dipole is unchecked. Where two metals' barriers were calculated to differ by 0.65 eV or more, the measured difference was typically a third of that, so a ranking of metals is the calculation's, and may not hold in real contacts. The 25 electron barriers that were calculated at 0.6 eV or less, with 1.5 eV or more for holes, were 0.5 eV too low on average. About a fifth of the library was added after this comparison: most of its magnets, ordered alloys and semimetals, every crystal of over 24 atoms, and those with Pr, Nd or a noble gas. Eleven electron barriers with those metals, seven of them Cr's, were then 0.77 eV off, or 0.43 without Cr on BN, which was 2.2 eV too low. Three more were stopped unfinished.", "properties": {"electron barrier": {"bar": "missed, with an error in a change of substrate of 0.63 eV, against a bar of 0.40 and 1.31 for predicting no change", "least_change_taken_as_resolved": "0.65 eV"}, "hole barrier": {"bar": "missed, with an error in a change of substrate of 0.80 eV, against a bar of 0.40 and 1.71 for predicting no change", "least_change_taken_as_resolved": "0.8 eV"}}, "failed": {"a barrier's change between two metals on one substrate": "an error of 0.44 eV, against a bar of 0.40 and 0.38 for predicting no change", "work of separation": "an error in a change of 1.04 J/m², against a bar of 0.45 and 0.54 for predicting no change"}}, "known_limit": "Against measurements of liquid metals on crystals with a gap, this method's works of separation did worse than predicting no change. They are those of ideal, clean faces, and can be many times the measured ones, above all on diamond, SiC and nitrides.", "warnings": ["Nothing tests how far the two crystals would react in time, or whether this interface could be grown. Other faces, endings or oxygen contents can give very different values."], "substrate": {"formula": "BeO", "space_group": "P6_3mc", "lattice_lengths_A": [2.689, 2.689, 4.366], "face": "(10-10)", "cells_in_the_ending": 1, "outer_planes_before_relaxing": "BeO, BeO at 0.8 Å, BeO at 2.3 Å", "on_the_relaxed_bare_face": "each element's outermost atom lies at a depth of 0.0 Å for O and 0.2 Å for Be", "hse06_gap_eV": 9.59, "r2scan_rvv10_gap_without_spin_orbit_coupling_eV": 8.51, "spin_orbit_coupling_included": false, "bare_ionisation_energy_eV": 8.48, "bare_electron_affinity_eV": -1.11}, "film": {"formula": "IrGe", "space_group": "Pnma", "lattice_lengths_A": [5.56, 3.551, 6.255], "face": "(101)", "cells_in_the_ending": 1, "outer_planes_before_relaxing": "Ge, Ir₂Ge at 0.7 Å, Ir₂Ge at 2.5 Å", "on_the_relaxed_bare_face": "each element's outermost atom lies at a depth of 0.0 Å for Ge and 0.7 Å for Ir", "note": "The lattice lengths are the unstrained crystal's, and the bare levels the strained film's.", "bare_work_function_eV": 5.09}, "fit": "2 cells of IrGe(101) on 5 of BeO(10-10), with [010] along [2-423], in 58.7 Å² and 188 atoms; the film is strained by +1.3% and −2.5% in the plane and +0.6% along its normal", "values": {"electron_barrier_eV": 5.17, "hole_barrier_eV": 4.43, "work_of_separation_J_per_m2": 0.66, "shortest_distance_across_A": 2.0, "interface_dipole_eV": 1.03}, "standard_errors": {}, "definitions": {"electron_barrier_eV": "The substrate's conduction edge less the Fermi level.", "hole_barrier_eV": "The Fermi level less the substrate's valence edge.", "work_of_separation_J_per_m2": "The energy to part the interface into two relaxed slabs, with the film still strained.", "shortest_distance_across_A": "The shortest distance between an atom of the substrate and one of the film.", "interface_dipole_eV": "How far joining raises the film's levels against the substrate's, from where a common vacuum level puts them."}, "search": ["the learned potential PET-MAD, with D3's dispersion, relaxed 32 placings, and has a work of separation of 0.76 J/m² for this one", "BeO ends, before relaxing and in one cell of its face, in BeO, BeO at 0.8 Å, BeO at 2.3 Å", "IrGe ends, before relaxing and in one cell of its face, in Ge, Ir₂Ge at 0.7 Å, Ir₂Ge at 2.5 Å"], "other_endings": [], "bonding": "shortest distance across 2.00 Å (Ge–O, the film's atom first); contacts within 1.17 times their covalent radii and 0.7 Å of both atoms' shortest: Ge–O 1.7 per nm² at 2.00 Å, Ir–O 3.4 per nm² at 2.22–2.29 Å, Ir–Be 6.8 per nm² at 2.48–2.77 Å", "structure": {"cell_A": [[-5.377, 4.366, 0.0], [-2.689, -8.732, 0.0], [0.0, 0.0, 40.96]], "symbols": "Be O Be O Be O Be O Be O Be O Be O Be O Be O Be O Be O Be O Be O Be O Be O Be O Be O Be O Be O Be O Be O Be O Be O Be O Be O Be O Be O Be O Be O Be O Be O Be O Be O Be O Be O Be O Be O Be O Be O Be O Be O Be O Be O Be O Be O Be O Be O Be O Be O Be O Be O Be O Be O Be O Be O Be O Be O Be O Be O Be O Be O Be O Be O Be O Be O Be O Be O Be O Be O Be O Ge Ge Ir Ir Ir Ir Ge Ge Ge Ge Ir Ir Ir Ir Ge Ge Ge Ge Ir Ir Ir Ir Ge Ge Ge Ge Ir Ir Ir Ir Ge Ge Ge Ge Ir Ir Ir Ir Ge Ge Ge Ge Ir Ir Ir Ir Ge Ge", "substrate_atoms": 140, "positions_from_the_learned_potential_A": [[-2.69, -0.14, 6.76], [-2.69, -1.62, 6.54], [-4.03, -2.17, 7.17], [-4.04, -3.83, 7.24], [-4.03, -0.02, 8.86], [-4.03, -1.64, 8.83], [-2.69, -2.17, 9.58], [-2.69, -3.83, 9.59], [-2.69, -0.0, 11.14], [-2.69, -1.65, 11.14], [-4.03, -2.18, 11.92], [-4.03, -3.83, 11.92], [-4.03, -0.0, 13.47], [-4.03, -1.65, 13.47], [-2.69, -2.18, 14.25], [-2.69, -3.83, 14.25], [-2.69, -0.0, 15.8], [-2.69, -1.65, 15.8], [-4.03, -2.18, 16.58], [-4.03, -3.83, 16.58], [-4.03, 0.0, 18.11], [-4.04, -1.65, 18.14], [-5.37, -2.19, 18.89], [-5.38, -3.82, 18.91], [-2.67, 0.02, 20.45], [-2.68, -1.63, 20.46], [-3.99, -2.16, 21.22], [-4.01, -3.8, 21.15], [-5.38, -4.51, 6.76], [-5.38, -5.99, 6.54], [-4.03, 2.2, 7.17], [-4.04, 0.54, 7.24], [-6.72, -4.38, 8.86], [-4.03, 2.72, 8.83], [-5.38, -6.54, 9.58], [-2.69, 0.54, 9.59], [-5.38, -4.37, 11.14], [-5.38, -6.02, 11.14], [-4.03, 2.18, 11.92], [-4.03, 0.53, 11.92], [-6.72, -4.37, 13.47], [-4.03, 2.72, 13.47], [-2.69, 2.18, 14.25], [-2.69, 0.53, 14.25], [-5.38, -4.37, 15.8], [-5.38, -6.02, 15.8], [-4.03, 2.18, 16.58], [-4.03, 0.53, 16.58], [-6.73, -4.36, 18.12], [-4.03, 2.72, 18.14], [-5.38, 2.17, 18.86], [-5.38, 0.54, 18.89], [-5.4, -4.37, 20.46], [-5.37, -5.99, 20.45], [-4.02, 2.13, 20.98], [-4.02, 0.6, 21.12], [-5.38, 4.23, 6.76], [-5.38, 2.74, 6.54], [-1.35, -2.17, 7.17], [-1.35, -3.83, 7.24], [-1.34, -0.02, 8.86], [-1.35, -1.64, 8.83], [-5.38, 2.19, 9.58], [-5.38, 0.54, 9.59], [-5.38, 4.37, 11.14], [-5.38, 2.72, 11.14], [-1.34, -2.18, 11.92], [-1.34, -3.83, 11.92], [-1.34, -0.0, 13.47], [-1.34, -1.65, 13.47], [-5.38, 2.18, 14.25], [-5.38, 0.53, 14.25], [-5.38, 4.37, 15.8], [-5.38, 2.72, 15.8], [-1.34, -2.18, 16.58], [-1.34, -3.83, 16.58], [-1.34, 0.0, 18.11], [-1.35, -1.65, 18.14], [-2.69, -2.19, 18.87], [-2.68, -3.83, 18.9], [-0.05, 0.01, 20.46], [-5.38, 2.74, 20.47], [-1.35, -2.21, 21.11], [-1.33, -3.78, 21.18], [-2.69, -4.51, 6.76], [-2.69, -5.99, 6.54], [-4.03, -6.54, 7.17], [-1.35, 0.54, 7.24], [-4.03, -4.38, 8.86], [-4.03, -6.01, 8.83], [-2.69, -6.54, 9.58], [-2.69, -8.2, 9.59], [-2.69, -4.37, 11.14], [-2.69, -6.02, 11.14], [-4.03, -6.55, 11.92], [-1.34, 0.53, 11.92], [-4.03, -4.37, 13.47], [-4.03, -6.02, 13.47], [-2.69, -6.55, 14.25], [-2.69, -8.2, 14.25], [-2.69, -4.37, 15.8], [-2.69, -6.02, 15.8], [-4.03, -6.55, 16.58], [-1.34, 0.53, 16.58], [-4.03, -4.36, 18.12], [-4.03, -6.01, 18.14], [-2.68, 2.17, 18.85], [-2.69, 0.54, 18.87], [-2.66, -4.37, 20.43], [-2.7, -6.0, 20.52], [-4.06, -6.64, 21.15], [-1.36, 0.56, 21.14], [-5.38, -0.14, 6.76], [-5.38, -1.62, 6.54], [-6.72, -2.17, 7.17], [-6.72, -3.83, 7.24], [-6.72, -0.02, 8.86], [-6.72, -1.64, 8.83], [-5.38, -2.17, 9.58], [-5.38, -3.83, 9.59], [-5.38, -0.0, 11.14], [-5.38, -1.65, 11.14], [-6.72, -2.18, 11.92], [-6.72, -3.83, 11.92], [-6.72, -0.0, 13.47], [-6.72, -1.65, 13.47], [-5.38, -2.18, 14.25], [-5.38, -3.83, 14.25], [-5.38, -0.0, 15.8], [-5.38, -1.65, 15.8], [-6.72, -2.18, 16.58], [-6.72, -3.83, 16.58], [-6.72, -0.0, 18.11], [-6.72, -1.65, 18.15], [-2.69, -6.57, 18.88], [-2.68, -8.19, 18.89], [-5.36, 0.01, 20.46], [-5.38, -1.64, 20.51], [-6.74, -2.28, 21.11], [-6.76, -3.84, 21.2], [-1.61, -4.68, 34.42], [-3.92, -7.52, 33.92], [-6.79, -2.81, 33.74], [-5.48, 1.5, 33.6], [-2.91, 1.89, 32.07], [-1.61, -4.71, 31.98], [-4.5, -0.04, 31.96], [-6.76, -2.81, 31.3], [-1.37, 1.05, 30.32], [-6.3, 0.49, 29.7], [-3.85, 0.76, 29.6], [-2.51, -5.8, 29.56], [-5.27, -0.93, 27.82], [-3.94, -7.53, 27.83], [-6.88, -2.91, 27.85], [-3.72, 0.93, 27.16], [-6.38, 0.39, 25.97], [-3.2, -6.85, 25.2], [-6.19, -2.17, 25.59], [-4.83, 2.22, 25.32], [-6.99, -3.64, 23.4], [-1.09, -3.51, 23.38], [-3.84, 0.76, 23.42], [-5.73, -1.47, 23.34], [-4.3, -2.5, 34.42], [-6.61, -5.34, 33.92], [-4.1, -4.99, 33.74], [-2.79, -0.68, 33.6], [-0.22, -0.29, 32.07], [-4.3, -2.53, 31.98], [-1.81, -2.22, 31.96], [-4.07, -4.99, 31.3], [-4.06, 3.23, 30.32], [-3.61, -1.7, 29.7], [-1.16, -1.42, 29.6], [-5.2, -3.62, 29.56], [-2.5, -3.16, 27.84], [-6.62, -5.37, 27.81], [-4.14, -5.09, 27.73], [-1.01, -1.26, 27.08], [-3.68, -1.82, 26.13], [-5.95, -4.59, 25.51], [-3.44, -4.31, 25.51], [-2.19, 0.12, 25.4], [-5.0, -6.01, 23.78], [-3.33, -1.67, 23.64], [-0.83, -0.95, 23.59], [-3.66, -4.05, 23.06]], "relaxed_positions_A": [[-2.69, -0.14, 6.76], [-2.69, -1.62, 6.54], [-4.03, -2.17, 7.17], [-4.04, -3.83, 7.24], [-4.03, -0.02, 8.86], [-4.03, -1.64, 8.83], [-2.69, -2.17, 9.58], [-2.69, -3.83, 9.59], [-2.69, -0.0, 11.14], [-2.69, -1.65, 11.14], [-4.03, -2.18, 11.92], [-4.03, -3.83, 11.92], [-4.03, -0.0, 13.47], [-4.03, -1.65, 13.47], [-2.69, -2.18, 14.25], [-2.69, -3.83, 14.25], [-2.69, -0.0, 15.8], [-2.69, -1.65, 15.8], [-4.03, -2.18, 16.58], [-4.03, -3.83, 16.58], [-4.03, 0.0, 18.13], [-4.04, -1.65, 18.13], [-5.37, -2.19, 18.9], [-5.38, -3.83, 18.91], [-2.66, 0.02, 20.48], [-2.68, -1.63, 20.44], [-3.99, -2.18, 21.23], [-4.01, -3.81, 21.13], [-5.38, -4.51, 6.76], [-5.38, -5.99, 6.54], [-4.03, 2.2, 7.17], [-4.04, 0.54, 7.24], [-6.72, -4.38, 8.86], [-4.03, 2.72, 8.83], [-5.38, -6.54, 9.58], [-2.69, 0.54, 9.59], [-5.38, -4.37, 11.14], [-5.38, -6.02, 11.14], [-4.03, 2.18, 11.92], [-4.03, 0.53, 11.92], [-6.72, -4.37, 13.47], [-4.03, 2.72, 13.47], [-2.69, 2.18, 14.25], [-2.69, 0.53, 14.25], [-5.38, -4.37, 15.8], [-5.38, -6.02, 15.8], [-4.03, 2.18, 16.58], [-4.03, 0.53, 16.58], [-6.72, -4.36, 18.13], [-4.03, 2.72, 18.13], [-5.38, 2.18, 18.89], [-5.38, 0.53, 18.9], [-5.39, -4.37, 20.48], [-5.37, -5.99, 20.43], [-3.99, 2.15, 21.08], [-4.03, 0.59, 21.14], [-5.38, 4.23, 6.76], [-5.38, 2.74, 6.54], [-1.35, -2.17, 7.17], [-1.35, -3.83, 7.24], [-1.34, -0.02, 8.86], [-1.35, -1.64, 8.83], [-5.38, 2.19, 9.58], [-5.38, 0.54, 9.59], [-5.38, 4.37, 11.14], [-5.38, 2.72, 11.14], [-1.34, -2.18, 11.92], [-1.34, -3.83, 11.92], [-1.34, -0.0, 13.47], [-1.34, -1.65, 13.47], [-5.38, 2.18, 14.25], [-5.38, 0.53, 14.25], [-5.38, 4.37, 15.8], [-5.38, 2.72, 15.8], [-1.34, -2.18, 16.58], [-1.34, -3.83, 16.58], [-1.34, 0.01, 18.13], [-1.34, -1.65, 18.13], [-2.69, -2.19, 18.89], [-2.68, -3.84, 18.89], [-0.05, 0.01, 20.5], [-5.37, 2.73, 20.5], [-1.36, -2.22, 21.14], [-1.33, -3.78, 21.18], [-2.69, -4.51, 6.76], [-2.69, -5.99, 6.54], [-4.03, -6.54, 7.17], [-1.35, 0.54, 7.24], [-4.03, -4.38, 8.86], [-4.03, -6.01, 8.83], [-2.69, -6.54, 9.58], [-2.69, -8.2, 9.59], [-2.69, -4.37, 11.14], [-2.69, -6.02, 11.14], [-4.03, -6.55, 11.92], [-1.34, 0.53, 11.92], [-4.03, -4.37, 13.47], [-4.03, -6.02, 13.47], [-2.69, -6.55, 14.25], [-2.69, -8.2, 14.25], [-2.69, -4.37, 15.8], [-2.69, -6.02, 15.8], [-4.03, -6.55, 16.58], [-1.34, 0.53, 16.58], [-4.03, -4.36, 18.13], [-4.03, -6.01, 18.13], [-2.68, 2.17, 18.88], [-2.69, 0.54, 18.87], [-2.66, -4.37, 20.45], [-2.69, -6.01, 20.52], [-4.08, -6.63, 21.23], [-1.36, 0.57, 21.14], [-5.38, -0.14, 6.76], [-5.38, -1.62, 6.54], [-6.72, -2.17, 7.17], [-6.72, -3.83, 7.24], [-6.72, -0.02, 8.86], [-6.72, -1.64, 8.83], [-5.38, -2.17, 9.58], [-5.38, -3.83, 9.59], [-5.38, -0.0, 11.14], [-5.38, -1.65, 11.14], [-6.72, -2.18, 11.92], [-6.72, -3.83, 11.92], [-6.72, -0.0, 13.47], [-6.72, -1.65, 13.47], [-5.38, -2.18, 14.25], [-5.38, -3.83, 14.25], [-5.38, -0.0, 15.8], [-5.38, -1.65, 15.8], [-6.72, -2.18, 16.58], [-6.72, -3.83, 16.58], [-6.72, -0.0, 18.13], [-6.72, -1.65, 18.15], [-2.7, -6.56, 18.91], [-2.68, -8.2, 18.9], [-5.37, 0.01, 20.49], [-5.38, -1.65, 20.51], [-6.74, -2.27, 21.13], [-6.75, -3.83, 21.21], [-1.61, -4.61, 34.4], [-3.92, -7.45, 33.9], [-6.79, -2.74, 33.72], [-5.48, 1.57, 33.59], [-2.91, 1.97, 32.05], [-1.61, -4.64, 31.96], [-4.5, 0.04, 31.94], [-6.76, -2.74, 31.28], [-1.37, 1.12, 30.3], [-6.3, 0.56, 29.69], [-3.85, 0.83, 29.58], [-2.51, -5.73, 29.55], [-5.32, -0.91, 27.8], [-3.95, -7.46, 27.75], [-6.9, -2.91, 27.89], [-3.77, 0.97, 27.18], [-6.42, 0.48, 26.02], [-3.41, -6.97, 24.88], [-6.58, -2.04, 25.64], [-4.8, 2.24, 25.32], [-7.05, -3.68, 23.4], [-1.14, -3.62, 23.46], [-3.95, 0.74, 23.38], [-5.7, -1.57, 23.46], [-4.3, -2.43, 34.4], [-6.61, -5.26, 33.9], [-4.1, -4.92, 33.72], [-2.79, -0.61, 33.59], [-0.23, -0.22, 32.05], [-4.3, -2.45, 31.96], [-1.81, -2.15, 31.94], [-4.07, -4.92, 31.28], [-4.06, 3.31, 30.3], [-3.61, -1.62, 29.69], [-1.16, -1.35, 29.58], [-5.2, -3.55, 29.55], [-2.56, -3.09, 27.85], [-6.64, -5.35, 27.81], [-4.18, -5.03, 27.77], [-1.05, -1.21, 27.05], [-3.91, -1.97, 26.01], [-5.96, -4.47, 25.54], [-3.44, -4.42, 25.55], [-2.39, 0.1, 25.42], [-5.17, -5.94, 23.69], [-3.3, -1.7, 23.56], [-0.87, -1.03, 23.67], [-3.68, -4.1, 23.08]], "largest_force_eV_per_A": 0.069}, "run_times": ["structure search with the learned potential PET-MAD and D3 (188 atoms): 472 s on 16 vCPUs (AMD EPYC).", "r²SCAN+rVV10 potentials and edges of a bulk crystal in our DFT code (4 atoms): 3 s on 16 vCPUs (AMD EPYC).", "HSE06 band edges of a bulk crystal in our DFT code (4 atoms): 4 s on 16 vCPUs (AMD EPYC).", "r²SCAN+rVV10 relaxation of a slab in our DFT code, 3 runs (48 to 188 atoms): 73 to 801 s each on 16 vCPUs (AMD EPYC, Intel Xeon).", "r²SCAN+rVV10 single point of a slab in our DFT code, 3 runs (48 to 188 atoms): 65 to 301 s each on 16 vCPUs (AMD EPYC)."]}